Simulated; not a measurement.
{"material": "I4/mmm La₂BiO₂(101) on Fm-3m CaF₂(110)", "family": "metals on semiconductors and insulators", "design": {"substrate": "CaF2", "film": "La2BiO2", "fit": 1}, "method": "One abrupt interface between two stoichiometric slabs in vacuum, at 0 K, with the film strained to the substrate. Indices are on the axes of each space group's standard setting. Each crystal was relaxed beforehand in r²SCAN+rVV10 in VASP. The learned potential PET-MAD ranked its faces and endings, and with D3 chose the arrangement, and but for magnetic metals and some other magnets set the film's thinning and inner displacements and each slab's far face, which DFT holds as they are. r²SCAN+rVV10 in our DFT code (PAW, 480 eV, dipole correction) relaxed up to 6 Å on each side of the interface, and the same atoms of each slab alone, for up to three pairs of endings. The values are those of the pair with the highest work of separation less the cost of its two cuts, which is the potential's less what the bare slabs gain in DFT. Band edges are those of the unstrained bulk crystals in HSE06, plus any spin–orbit shift from r²SCAN in VASP, lined up by the atoms' potentials in each slab's middle, and followed to the interface along any field there.", "check_against_measurements": {"summary": "The barriers were compared with published measurements on 249 pairs, whatever face was measured and with a pair's two barriers related by its measured gap, and were 0.45 eV off for electrons and 0.53 for holes (root mean square), with the largest misses on wide gaps. Their differences between two substrates under one metal beat predicting none, though for electrons only narrowly without the gaps of over 5 eV, but those between two metals on one substrate didn't: they were 0.44 eV off against 0.38, though 70% of those measured at 0.2 eV or more had the right sign. The works were compared with those of 62 pairs, mostly from liquid drops on ceramics or glass and then raised by 28% (the median by which the solid metals' calculated surface energies exceed their liquids' measured surface tensions), and were 0.76 J/m² too high on average, most of all on nitrides, SiC and diamond, and their differences were worse than predicting none (1.04 against 0.54 J/m²). The dipole is unchecked. Where two metals' barriers were calculated to differ by 0.65 eV or more, the measured difference was typically a third of that, so a ranking of metals is the calculation's, and may not hold in real contacts. The 25 electron barriers that were calculated at 0.6 eV or less, with 1.5 eV or more for holes, were 0.5 eV too low on average. About a fifth of the library was added after this comparison: most of its magnets, ordered alloys and semimetals, every crystal of over 24 atoms, and those with Pr, Nd or a noble gas. Eleven electron barriers with those metals, seven of them Cr's, were then 0.77 eV off, or 0.43 without Cr on BN, which was 2.2 eV too low. Three more were stopped unfinished.", "properties": {"electron barrier": {"bar": "missed, with an error in a change of substrate of 0.63 eV, against a bar of 0.40 and 1.31 for predicting no change", "least_change_taken_as_resolved": "0.65 eV"}, "hole barrier": {"bar": "missed, with an error in a change of substrate of 0.80 eV, against a bar of 0.40 and 1.71 for predicting no change", "least_change_taken_as_resolved": "0.8 eV"}}, "failed": {"a barrier's change between two metals on one substrate": "an error of 0.44 eV, against a bar of 0.40 and 0.38 for predicting no change", "work of separation": "an error in a change of 1.04 J/m², against a bar of 0.45 and 0.54 for predicting no change"}}, "known_limit": "Against measurements of liquid metals on crystals with a gap, this method's works of separation did worse than predicting no change. They are those of ideal, clean faces, and can be many times the measured ones, above all on diamond, SiC and nitrides. Our DFT code often warns that a k-mesh, which is shifted off Γ, lacks the crystal's symmetry. For 107 bulk crystals with that warning, the HSE06 gaps were within 0.1 eV of VASP's. Its effect on the slabs is untested.", "warnings": ["Nothing tests how far the two crystals would react in time, or whether this interface could be grown. Other faces, endings or oxygen contents can give very different values."], "caution": "Some of these results are doubtful; see the notes after them.", "substrate": {"formula": "CaF2", "space_group": "Fm-3m", "lattice_lengths_A": [5.427, 5.427, 5.427], "face": "(110)", "cells_in_the_ending": 1, "outer_planes_before_relaxing": "CaF₂, CaF₂ at 1.9 Å", "on_the_relaxed_bare_face": "each element's outermost atom lies at a depth of 0.0 Å for F and 0.2 Å for Ca", "hse06_gap_eV": 9.49, "r2scan_rvv10_gap_without_spin_orbit_coupling_eV": 7.94, "spin_orbit_coupling_included": false, "bare_ionisation_energy_eV": 8.78, "bare_electron_affinity_eV": -0.71}, "film": {"formula": "La2BiO2", "space_group": "I4/mmm", "lattice_lengths_A": [4.058, 4.058, 14.129], "face": "(101)", "cells_in_the_ending": 1, "outer_planes_before_relaxing": "O, La at 0.3 Å, La at 1.6 Å, O at 2.0 Å", "on_the_relaxed_bare_face": "each element's outermost atom lies at a depth of 0.0 Å for O, 0.4 Å for La and 2.5 Å for Bi", "note": "The lattice lengths are the unstrained crystal's, and the bare levels the strained film's.", "bare_work_function_eV": 1.6}, "fit": "4 cells of La₂BiO₂(101) on 6 of CaF₂(110), with [11-1] along [1-10], in 124.9 Å² and 240 atoms; the film is strained by +4.7% and +0.0% in the plane and −2.3% along its normal", "values": {"electron_barrier_eV": 1.73, "hole_barrier_eV": 7.77, "work_of_separation_J_per_m2": 0.58, "shortest_distance_across_A": 2.19, "interface_dipole_eV": 0.58}, "standard_errors": {"work_of_separation_J_per_m2": 0.02, "electron_barrier_eV": 0.82, "hole_barrier_eV": 0.82, "interface_dipole_eV": 0.06, "shortest_distance_across_A": 0.15}, "definitions": {"electron_barrier_eV": "The substrate's conduction edge less the Fermi level.", "hole_barrier_eV": "The Fermi level less the substrate's valence edge.", "work_of_separation_J_per_m2": "The energy to part the interface into two relaxed slabs, with the film still strained.", "shortest_distance_across_A": "The shortest distance between an atom of the substrate and one of the film.", "interface_dipole_eV": "How far joining raises the film's levels against the substrate's, from where a common vacuum level puts them.", "standard_errors": "Rough allowances for tied endings, a field in a slab, charge in r²SCAN's bands or a semimetal's gap on the k-mesh. They aren't statistical, and leave out the method's own error."}, "search": ["the learned potential PET-MAD, with D3's dispersion, relaxed 32 placings of 2 pairs of endings, and has a work of separation of 0.93 J/m² for this one", "CaF₂ ends, before relaxing and in one cell of its face, in CaF₂, CaF₂ at 1.9 Å", "La₂BiO₂ ends, before relaxing and in one cell of its face, in O, La at 0.3 Å, La at 1.6 Å, O at 2.0 Å"], "other_endings": ["in the same DFT with La₂BiO₂ ending in Bi, O at 1.0 Å, La at 1.3 Å, La at 2.6 Å, which ranks 0.01 J/m² behind: electron barrier 3.37 eV, hole barrier 6.12 eV, dipole +0.70 eV and work of separation 0.53 J/m², with a bare work function of 3.35 eV for La₂BiO₂ and La–F nearest across (its joined cell's furthest atom, of Bi, moved 1.24 Å; less sure, for a rearranged joined cell and a slab that may have changed form)", "another pair of endings ties with the first, in this ranking or in the potential's alone, so its values could have come first"], "bonding": "shortest distance across 2.19 Å (O–Ca, the film's atom first); contacts within 1.17 times their covalent radii and 0.7 Å of both atoms' shortest: O–Ca 2.4 per nm² at 2.19–2.30 Å, La–F 5.6 per nm² at 2.52–2.86 Å", "structure": {"cell_A": [[-7.675, 0.0, 0.0], [-3.837, -16.281, 0.0], [0.0, 0.0, 43.2]], "symbols": "Ca F F Ca F F Ca F F Ca F F Ca F F Ca F F Ca F F Ca F F Ca F F Ca F F Ca F F Ca F F Ca F F Ca F F Ca F F Ca F F Ca F F Ca F F Ca F F Ca F F Ca F F Ca F F Ca F F Ca F F Ca F F Ca F F Ca F F Ca F F Ca F F Ca F F Ca F F Ca F F Ca F F Ca F F Ca F F Ca F F Ca F F Ca F F Ca F F Ca F F Ca F F Ca F F Ca F F Ca F F Ca F F Ca F F Ca F F Ca F F Ca F F Ca F F Ca F F Ca F F Ca F F Ca F F Ca F F Ca F F Ca F F Ca F F Ca F F Ca F F Bi O La La O Bi O La La O Bi O La La O Bi O La La O Bi O La La O Bi O La La O Bi O La La O Bi O La La O Bi O La La O Bi O La La O Bi O La La O Bi O La La O", "substrate_atoms": 180, "positions_from_the_learned_potential_A": [[-5.75, -8.14, 7.14], [-7.67, -6.85, 6.96], [-7.67, -9.43, 6.95], [-7.67, -10.85, 8.81], [-5.75, -9.51, 8.92], [-5.75, -6.78, 8.92], [-5.76, -8.14, 10.84], [-7.67, -6.78, 10.8], [-7.67, -9.5, 10.8], [-7.67, -10.85, 12.73], [-5.76, -9.5, 12.73], [-5.76, -6.78, 12.73], [-5.76, -8.14, 14.65], [-7.67, -6.78, 14.65], [-7.67, -9.5, 14.65], [-7.67, -10.85, 16.57], [-5.76, -9.5, 16.57], [-5.76, -6.78, 16.57], [-5.76, -8.14, 18.49], [-7.67, -6.78, 18.49], [-7.67, -9.5, 18.49], [-7.66, -10.87, 20.32], [-5.69, -9.52, 20.54], [-5.73, -6.78, 20.44], [-5.67, -8.11, 22.36], [-7.63, -6.76, 22.27], [-7.7, -9.43, 22.31], [-7.35, -10.78, 23.97], [-5.57, -9.52, 24.18], [-5.78, -6.77, 24.3], [-5.75, -2.71, 7.14], [-7.67, -1.43, 6.96], [-7.67, -4.0, 6.95], [-7.67, -5.43, 8.81], [-5.75, -4.08, 8.92], [-5.75, -1.35, 8.92], [-5.76, -2.71, 10.84], [-7.67, -1.36, 10.8], [-7.67, -4.07, 10.8], [-7.67, -5.43, 12.73], [-5.76, -4.07, 12.73], [-5.76, -1.36, 12.73], [-5.76, -2.71, 14.65], [-7.67, -1.36, 14.65], [-7.67, -4.07, 14.65], [-7.67, -5.43, 16.57], [-5.76, -4.07, 16.57], [-5.76, -1.36, 16.57], [-5.76, -2.71, 18.49], [-7.67, -1.36, 18.49], [-7.67, -4.07, 18.49], [-7.65, -5.41, 20.31], [-5.76, -4.07, 20.47], [-5.79, -1.36, 20.48], [-5.82, -2.74, 22.38], [-7.79, -1.37, 22.31], [-7.72, -4.06, 22.35], [-7.6, -5.44, 24.06], [-5.76, -4.14, 24.35], [-6.1, -1.43, 24.36], [-9.59, -8.14, 7.14], [-3.83, -6.85, 6.96], [-3.83, -9.43, 6.95], [-3.84, -10.85, 8.81], [-9.59, -9.51, 8.92], [-1.92, -6.78, 8.92], [-9.59, -8.14, 10.84], [-3.84, -6.78, 10.8], [-3.84, -9.5, 10.8], [-3.84, -10.85, 12.73], [-9.59, -9.5, 12.73], [-1.92, -6.78, 12.73], [-9.59, -8.14, 14.65], [-3.84, -6.78, 14.65], [-3.84, -9.5, 14.65], [-3.84, -10.85, 16.57], [-9.59, -9.5, 16.57], [-1.92, -6.78, 16.57], [-1.92, -8.14, 18.49], [-3.84, -6.78, 18.49], [-3.84, -9.5, 18.49], [-3.79, -10.87, 20.37], [-9.57, -9.5, 20.39], [-1.91, -6.74, 20.38], [-9.53, -8.05, 22.16], [-3.78, -6.8, 22.32], [-3.54, -9.51, 22.51], [-3.81, -10.86, 24.29], [-8.16, -9.38, 25.52], [-1.79, -6.95, 24.28], [-1.92, -2.71, 7.14], [-3.83, -1.43, 6.96], [-3.83, -4.0, 6.95], [-3.84, -5.43, 8.81], [-1.92, -4.08, 8.92], [-1.92, -1.35, 8.92], [-1.92, -2.71, 10.84], [-3.84, -1.36, 10.8], [-3.84, -4.07, 10.8], [-3.84, -5.43, 12.73], [-1.92, -4.07, 12.73], [-1.92, -1.36, 12.73], [-1.92, -2.71, 14.65], [-3.84, -1.36, 14.65], [-3.84, -4.07, 14.65], [-3.84, -5.43, 16.57], [-1.92, -4.07, 16.57], [-1.92, -1.36, 16.57], [-1.92, -2.71, 18.49], [-3.84, -1.36, 18.49], [-3.84, -4.07, 18.49], [-3.85, -5.4, 20.33], [-1.92, -4.06, 20.45], [-1.98, -1.36, 20.46], [-1.97, -2.74, 22.33], [-3.91, -1.44, 22.4], [-3.83, -4.09, 22.39], [-3.88, -5.49, 24.16], [-1.84, -4.19, 24.51], [-1.97, -1.57, 24.46], [-5.75, -13.57, 7.14], [-7.67, -12.28, 6.96], [-7.67, -14.85, 6.95], [-3.84, -0.0, 8.81], [-5.75, -14.93, 8.92], [-5.75, -12.2, 8.92], [-5.76, -13.57, 10.84], [-7.67, -12.21, 10.8], [-7.67, -14.93, 10.8], [-3.84, 0.0, 12.73], [-5.76, -14.92, 12.73], [-5.76, -12.21, 12.73], [-5.76, -13.57, 14.65], [-7.67, -12.21, 14.65], [-7.67, -14.92, 14.65], [-3.84, 0.0, 16.57], [-5.76, -14.92, 16.57], [-5.76, -12.21, 16.57], [-5.76, -13.57, 18.49], [-7.67, -12.21, 18.49], [-7.67, -14.92, 18.49], [-3.87, -0.01, 20.37], [-5.8, -14.91, 20.45], [-5.72, -12.2, 20.48], [-5.78, -13.54, 22.32], [-7.68, -12.24, 22.32], [-7.62, -14.98, 22.53], [-4.11, -0.26, 24.24], [-6.07, -15.26, 25.01], [-5.69, -12.24, 24.36], [-9.59, -13.57, 7.14], [-3.83, -12.28, 6.96], [-3.83, -14.85, 6.95], [-7.67, -0.0, 8.81], [-9.59, -14.93, 8.92], [-9.59, -12.2, 8.92], [-9.59, -13.57, 10.84], [-3.84, -12.21, 10.8], [-3.84, -14.93, 10.8], [0.0, 0.0, 12.73], [-9.59, -14.92, 12.73], [-9.59, -12.21, 12.73], [-9.59, -13.57, 14.65], [-3.84, -12.21, 14.65], [-3.84, -14.92, 14.65], [-7.67, 0.0, 16.57], [-9.59, -14.92, 16.57], [-9.59, -12.21, 16.57], [-9.59, -13.57, 18.49], [-3.84, -12.21, 18.49], [-3.84, -14.92, 18.49], [-0.04, -0.01, 20.34], [-9.62, -14.94, 20.55], [-9.58, -12.24, 20.48], [-9.59, -13.64, 22.43], [-3.78, -12.25, 22.46], [-4.01, -14.94, 22.43], [-0.21, -0.08, 24.11], [-9.78, -15.07, 24.29], [-9.37, -11.74, 24.48], [-8.39, -13.34, 36.25], [-7.65, -0.1, 36.05], [-5.25, -14.57, 35.87], [-9.87, -15.95, 34.49], [-3.78, -14.19, 34.1], [-7.59, -13.14, 33.35], [-10.45, -16.09, 32.15], [-4.34, -14.31, 31.86], [-8.64, -15.7, 30.79], [-10.19, -13.89, 30.38], [-6.41, -12.59, 29.24], [-9.13, -15.78, 28.48], [-10.74, -14.06, 28.19], [-7.32, -15.12, 27.18], [-8.97, -13.55, 26.79], [-3.59, -1.13, 36.25], [-6.69, -4.17, 36.05], [-8.12, -2.36, 35.87], [-5.07, -3.74, 34.49], [-6.66, -1.98, 34.1], [-2.8, -0.93, 33.35], [-5.65, -3.88, 32.15], [-7.22, -2.1, 31.86], [-3.87, -3.47, 30.65], [-5.39, -1.71, 30.28], [-1.34, -0.78, 28.99], [-4.33, -3.51, 28.22], [-5.83, -1.73, 27.98], [-2.66, -3.04, 26.65], [-4.06, -1.15, 26.46], [-2.63, -5.2, 36.25], [-5.73, -8.24, 36.05], [-7.16, -6.43, 35.87], [-4.12, -7.81, 34.49], [-5.7, -6.05, 34.1], [-1.84, -5.0, 33.35], [-4.7, -7.95, 32.15], [-6.26, -6.17, 31.86], [-2.95, -7.52, 30.64], [-4.46, -5.72, 30.26], [-8.21, -5.01, 28.96], [-3.64, -7.76, 28.32], [-4.99, -5.83, 28.0], [-2.1, -7.63, 26.62], [-3.4, -5.62, 26.36], [-9.35, -9.27, 36.25], [-4.77, -12.31, 36.05], [-6.21, -10.5, 35.87], [-3.16, -11.88, 34.49], [-4.74, -10.12, 34.1], [-8.55, -9.07, 33.35], [-3.74, -12.02, 32.15], [-5.3, -10.24, 31.86], [-9.65, -11.56, 30.74], [-3.56, -9.8, 30.34], [-7.5, -8.28, 29.11], [-10.38, -11.73, 28.47], [-4.42, -10.02, 28.2], [-8.8, -11.31, 26.94], [-3.08, -9.85, 26.33]], "relaxed_positions_A": [[-5.75, -8.14, 7.14], [-7.67, -6.85, 6.96], [-7.67, -9.43, 6.95], [-7.67, -10.85, 8.81], [-5.75, -9.51, 8.92], [-5.75, -6.78, 8.92], [-5.76, -8.14, 10.84], [-7.67, -6.78, 10.8], [-7.67, -9.5, 10.8], [-7.67, -10.85, 12.73], [-5.76, -9.5, 12.73], [-5.76, -6.78, 12.73], [-5.76, -8.14, 14.65], [-7.67, -6.78, 14.65], [-7.67, -9.5, 14.65], [-7.67, -10.85, 16.57], [-5.76, -9.5, 16.57], [-5.76, -6.78, 16.57], [-5.76, -8.14, 18.49], [-7.67, -6.78, 18.49], [-7.67, -9.5, 18.49], [-7.66, -10.88, 20.36], [-5.69, -9.51, 20.47], [-5.75, -6.78, 20.38], [-5.72, -8.1, 22.35], [-7.64, -6.75, 22.26], [-7.71, -9.46, 22.24], [-7.36, -10.83, 23.93], [-5.58, -9.56, 24.01], [-5.79, -6.77, 24.2], [-5.75, -2.71, 7.14], [-7.67, -1.43, 6.96], [-7.67, -4.0, 6.95], [-7.67, -5.43, 8.81], [-5.75, -4.08, 8.92], [-5.75, -1.35, 8.92], [-5.76, -2.71, 10.84], [-7.67, -1.36, 10.8], [-7.67, -4.07, 10.8], [-7.67, -5.43, 12.73], [-5.76, -4.07, 12.73], [-5.76, -1.36, 12.73], [-5.76, -2.71, 14.65], [-7.67, -1.36, 14.65], [-7.67, -4.07, 14.65], [-7.67, -5.43, 16.57], [-5.76, -4.07, 16.57], [-5.76, -1.36, 16.57], [-5.76, -2.71, 18.49], [-7.67, -1.36, 18.49], [-7.67, -4.07, 18.49], [-7.66, -5.41, 20.36], [-5.77, -4.07, 20.39], [-5.79, -1.35, 20.4], [-5.83, -2.76, 22.35], [-7.79, -1.38, 22.26], [-7.72, -4.09, 22.3], [-7.6, -5.4, 24.17], [-5.73, -4.15, 24.19], [-6.06, -1.45, 24.19], [-9.59, -8.14, 7.14], [-3.83, -6.85, 6.96], [-3.83, -9.43, 6.95], [-3.84, -10.85, 8.81], [-9.59, -9.51, 8.92], [-1.92, -6.78, 8.92], [-9.59, -8.14, 10.84], [-3.84, -6.78, 10.8], [-3.84, -9.5, 10.8], [-3.84, -10.85, 12.73], [-9.59, -9.5, 12.73], [-1.92, -6.78, 12.73], [-9.59, -8.14, 14.65], [-3.84, -6.78, 14.65], [-3.84, -9.5, 14.65], [-3.84, -10.85, 16.57], [-9.59, -9.5, 16.57], [-1.92, -6.78, 16.57], [-1.92, -8.14, 18.49], [-3.84, -6.78, 18.49], [-3.84, -9.5, 18.49], [-3.79, -10.89, 20.45], [-9.57, -9.49, 20.34], [-1.9, -6.75, 20.35], [-9.52, -8.06, 22.19], [-3.79, -6.84, 22.23], [-3.52, -9.55, 22.43], [-3.79, -10.84, 24.29], [-8.18, -9.36, 25.33], [-1.82, -6.92, 24.2], [-1.92, -2.71, 7.14], [-3.83, -1.43, 6.96], [-3.83, -4.0, 6.95], [-3.84, -5.43, 8.81], [-1.92, -4.08, 8.92], [-1.92, -1.35, 8.92], [-1.92, -2.71, 10.84], [-3.84, -1.36, 10.8], [-3.84, -4.07, 10.8], [-3.84, -5.43, 12.73], [-1.92, -4.07, 12.73], [-1.92, -1.36, 12.73], [-1.92, -2.71, 14.65], [-3.84, -1.36, 14.65], [-3.84, -4.07, 14.65], [-3.84, -5.43, 16.57], [-1.92, -4.07, 16.57], [-1.92, -1.36, 16.57], [-1.92, -2.71, 18.49], [-3.84, -1.36, 18.49], [-3.84, -4.07, 18.49], [-3.85, -5.41, 20.36], [-1.92, -4.08, 20.38], [-1.97, -1.36, 20.39], [-1.96, -2.77, 22.33], [-3.91, -1.46, 22.27], [-3.84, -4.11, 22.26], [-3.88, -5.51, 24.11], [-1.92, -4.16, 24.27], [-1.99, -1.53, 24.27], [-5.75, -13.57, 7.14], [-7.67, -12.28, 6.96], [-7.67, -14.85, 6.95], [-3.84, -0.0, 8.81], [-5.75, -14.93, 8.92], [-5.75, -12.2, 8.92], [-5.76, -13.57, 10.84], [-7.67, -12.21, 10.8], [-7.67, -14.93, 10.8], [-3.84, 0.0, 12.73], [-5.76, -14.92, 12.73], [-5.76, -12.21, 12.73], [-5.76, -13.57, 14.65], [-7.67, -12.21, 14.65], [-7.67, -14.92, 14.65], [-3.84, 0.0, 16.57], [-5.76, -14.92, 16.57], [-5.76, -12.21, 16.57], [-5.76, -13.57, 18.49], [-7.67, -12.21, 18.49], [-7.67, -14.92, 18.49], [-3.87, -0.0, 20.41], [-5.78, -14.91, 20.41], [-5.72, -12.22, 20.43], [-5.78, -13.62, 22.41], [-7.64, -12.28, 22.24], [-7.66, -15.0, 22.38], [-4.08, -0.31, 24.17], [-6.05, -15.16, 24.65], [-5.67, -12.24, 24.29], [-9.59, -13.57, 7.14], [-3.83, -12.28, 6.96], [-3.83, -14.85, 6.95], [-7.67, -0.0, 8.81], [-9.59, -14.93, 8.92], [-9.59, -12.2, 8.92], [-9.59, -13.57, 10.84], [-3.84, -12.21, 10.8], [-3.84, -14.93, 10.8], [0.0, 0.0, 12.73], [-9.59, -14.92, 12.73], [-9.59, -12.21, 12.73], [-9.59, -13.57, 14.65], [-3.84, -12.21, 14.65], [-3.84, -14.92, 14.65], [-7.67, 0.0, 16.57], [-9.59, -14.92, 16.57], [-9.59, -12.21, 16.57], [-9.59, -13.57, 18.49], [-3.84, -12.21, 18.49], [-3.84, -14.92, 18.49], [-0.04, -0.0, 20.41], [-9.63, -14.91, 20.49], [-9.58, -12.22, 20.42], [-9.59, -13.61, 22.48], [-3.81, -12.28, 22.38], [-3.99, -14.98, 22.41], [-0.18, -0.11, 24.2], [-9.74, -15.11, 24.21], [-9.4, -11.78, 24.22], [-8.42, -13.33, 36.1], [-7.68, -0.09, 35.91], [-5.28, -14.56, 35.73], [-9.91, -15.95, 34.35], [-3.82, -14.18, 33.96], [-7.63, -13.13, 33.21], [-10.49, -16.09, 32.01], [-4.38, -14.31, 31.72], [-8.64, -15.64, 30.7], [-10.2, -13.88, 30.24], [-6.38, -12.68, 29.11], [-9.1, -15.73, 28.34], [-10.75, -14.04, 28.07], [-7.35, -15.08, 27.01], [-8.97, -13.48, 26.6], [-3.63, -1.12, 36.1], [-6.72, -4.16, 35.91], [-8.16, -2.35, 35.73], [-5.11, -3.74, 34.35], [-6.69, -1.97, 33.96], [-2.83, -0.92, 33.21], [-5.69, -3.88, 32.01], [-7.26, -2.1, 31.72], [-3.87, -3.45, 30.59], [-5.37, -1.68, 30.17], [-1.3, -0.64, 28.76], [-4.31, -3.51, 28.13], [-5.8, -1.7, 27.9], [-2.68, -3.06, 26.58], [-4.05, -1.11, 26.3], [-2.67, -5.19, 36.1], [-5.76, -8.23, 35.91], [-7.2, -6.42, 35.73], [-4.15, -7.81, 34.35], [-5.74, -6.04, 33.96], [-1.87, -4.99, 33.21], [-4.73, -7.95, 32.01], [-6.3, -6.17, 31.72], [-2.93, -7.54, 30.59], [-4.45, -5.7, 30.15], [-8.15, -4.68, 28.47], [-3.61, -7.74, 28.22], [-5.01, -5.83, 27.93], [-2.03, -7.57, 26.62], [-3.42, -5.6, 26.25], [-9.38, -9.26, 36.1], [-4.8, -12.3, 35.91], [-6.24, -10.49, 35.73], [-3.19, -11.88, 34.35], [-4.78, -10.11, 33.96], [-8.59, -9.06, 33.21], [-3.77, -12.02, 32.01], [-5.34, -10.24, 31.72], [-9.63, -11.55, 30.68], [-3.55, -9.79, 30.23], [-7.48, -8.65, 29.06], [-10.38, -11.71, 28.36], [-4.39, -10.0, 28.11], [-8.75, -11.26, 26.92], [-3.06, -9.81, 26.21]], "largest_force_eV_per_A": 0.069}, "notes_on_the_results": {"warnings": ["The joined cell has rearranged, moving an atom of F in CaF₂ by 1.8 Å, and another search could end elsewhere.", "The crystals have begun to react or mix, and the values include that. These atoms have lost at least half of their shortest bonds to their own crystal, and are bonded to the other: 1 F of CaF₂ (from Ca to La)."]}, "run_times": ["structure search with the learned potential PET-MAD and D3 (240 atoms): 519 s on 16 vCPUs (Intel Xeon).", "r²SCAN+rVV10 potentials and edges of a bulk crystal in our DFT code (3 atoms): 9 s on 16 vCPUs (Intel Xeon).", "HSE06 band edges of a bulk crystal in our DFT code (3 atoms): 5 s on 16 vCPUs (Intel Xeon).", "r²SCAN+rVV10 relaxation of a slab in our DFT code, 2 runs (240 atoms): 2,737 to 3,829 s each on 16 vCPUs (AMD EPYC, Intel Xeon).", "r²SCAN+rVV10 relaxation of a slab in our DFT code, 4 runs (60 to 240 atoms): 105 to 1,289 s each on 16 vCPUs (AMD EPYC).", "r²SCAN+rVV10 single point of a slab in our DFT code, 2 runs (240 atoms): 237 to 274 s each on 60 vCPUs (AMD EPYC, Intel Xeon).", "r²SCAN+rVV10 single point of a slab in our DFT code, 3 runs (60 to 180 atoms): 54 to 168 s each on 16 vCPUs (AMD EPYC, Intel Xeon)."]}